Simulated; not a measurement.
{"formula": "Rb2ThF7", "space_group": "C2/c", "property": "magnetic ground state among collinear orders", "method": {"name": "r²SCAN", "program": "dft", "known_error": "On insulators without a U in our tests, it told rightly whether a magnet has a net moment or is an antiferromagnet in 124 of 135, missed measured ordered moments by 0.4 μB on average, and gave an order to 9 of 22 that really have none. Its competing phases and elements may have used any of our builds. Put on one zero, their energies agreed within 0.13 meV per atom in nine of ten, but about one magnetic run in fifty ended in another state."}, "notes": ["The moments are spins alone, and a site's is that within a sphere whose radius is about 0.4 of its atom's shortest bond.", "A label such as F4 counts that element's sites, in the structure's order.", "The values with spin–orbit coupling rest on a further run, with no atom moved and the spins started along c. All the others leave it out.", "Where the moments lie on non-metals, the gap in r²SCAN can be far narrower than a hybrid functional's.", "With spin–orbit coupling a gap in r²SCAN is usually too narrow, so it needn't be nearer the real one than the gap without."], "caution": "Some of these results are doubtful; see the notes after them.", "values": {"magnetic_order": "ferromagnetic", "kind_of_order_is_decided_in_this_method": false, "net_moment_μB_per_formula_unit": 1.0, "magnetisation_T": 0.069, "site_moments_μB": {"F4": 0.46}, "with_spin_orbit": {"sizes_of_spin_moments_μB": {"F": {"from": 0.0, "to": 0.46}}, "net_spin_moment_μB_per_formula_unit": 1.0}, "without_it_on_the_same_k_points": {"sizes_of_spin_moments_μB": {"F": {"from": 0.0, "to": 0.46}}, "net_spin_moment_μB_per_formula_unit": 1.0}, "list_of_orders": [{"order": "spins opposed in all of the F4–F4 pairs at 4.61 Å and all at 4.84 Å", "energy_meV_per_magnetic_atom": -0.1}, {"order": "parallel spins", "energy_meV_per_magnetic_atom": 0}, {"order": "spins opposed in half of the F4–F4 pairs at 4.61 Å and none at 4.84 Å", "energy_meV_per_magnetic_atom": 0.0}, {"order": "spins opposed in all of the F4–F4 pairs at 4.61 Å and none at 4.84 Å", "energy_meV_per_magnetic_atom": 0.0}]}, "structure": {"cell": {"a": 14.48, "b": 7.061, "c": 8.233, "beta": 127.05}, "sites": [["Rb", "8f", 0.1608, 0.0268, 0.2155], ["Th", "4e", 0, 0.5124, 0.25], ["F", "4e", 0, 0.8329, 0.25], ["F", "8f", 0.0922, 0.4019, 0.1024], ["F", "8f", 0.1182, 0.2753, 0.4457], ["F", "8f", 0.204, 0.3538, 0.9011]], "relaxed_in": "r²SCAN", "starting_structure": "a guess, made by putting other elements into another crystal's structure, and relaxing or resizing it with learned potentials"}, "ground_state": {"method": "r²SCAN", "program": "dft", "energy_above_hull_meV_per_atom": 26}, "notes_on_the_results": {"notes": ["By their coarse meshes of k-points, the list's energies can be several meV off.", "The lowest orders that were compared lie within 1 meV per magnetic atom of each other, so in this method the crystal would order only below about 10 K, if at all, unless other pairs of spins couple more strongly.", "The magnetic order is undecided, since the lowest states are too close to rank with confidence. One of them has opposed spins and no net moment, and the values are for another.", "This is the lowest state found from 14 collinear starts. The list's distances and energies, per magnetic atom, are from rougher runs with fewer k-points, on the structure relaxed from parallel spins. With the full k-points, and relaxed only where that promised a gain, the best other state lies 0.2 meV per magnetic atom higher. The gap depends on the order: in r²SCAN and on the same k-points, another state, with opposed spins and no net moment, has a gap that is 0.11 eV wider. The list leaves out further states, from +0.1 up. The atoms that count as magnetic here are 2/7 of the F."]}}